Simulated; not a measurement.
{"formula": "Ba2MgPoO6", "space_group": "Fm-3m", "property": "effective masses", "method": {"name": "r²SCAN without spin–orbit coupling or phonons, as the bare bands' conductivity masses, averaged over each edge's carriers at 300 K", "program": "The DFT code and BoltzTraP2 26.3.1"}, "notes": ["The distance to the next band is the least at one k-point, among the states within 0.1 eV of the edge.", "Spin–orbit coupling on its heavy atoms can change the masses markedly.", "The remaining notes are on the crystal's structure and ground state.", "Nearly all the compounds of Po from which the hull is built are copies of like elements' compounds, so a missing competing phase is likelier than usual."], "caution": "Some of these results are doubtful; see the notes after them.", "values": {"electron_mass_mₑ": 0.3, "electron_density_of_states_mass_mₑ": 0.29, "effective_density_of_conduction_states_at_300_K_per_cm3": 3.9e+18, "conduction_bottom_at": "Γ", "distance_to_the_next_conduction_band_eV": 4.51, "hole_mass_mₑ": 2.1, "hole_density_of_states_mass_mₑ": 6.8, "effective_density_of_valence_states_at_300_K_per_cm3": 4.5e+20, "valence_top_at": "Γ", "distance_to_the_next_valence_band_eV": 0.0}, "structure": {"cell": {"a": 8.296}, "sites": [["Ba", "8c", 0.25, 0.25, 0.25], ["Mg", "4a", 0, 0, 0], ["Po", "4b", 0.5, 0.5, 0.5], ["O", "24e", 0.2539, 0, 0]], "relaxed_in": "r²SCAN", "starting_structure": "a guess, made by putting other elements into another crystal's structure, with its cell estimated from like compounds, by learned potentials and a fit to DFT's volumes"}, "ground_state": {"method": "r²SCAN", "program": "dft", "energy_above_hull_meV_per_atom": 0, "magnetic_order": "none"}, "notes_on_the_results": {"notes": ["Three bands meet at the valence top, to within 5 meV.", "The gap of these bands, 1.04 eV, is well under HSE06's with spin–orbit coupling, 2.06, so their edges may be other states than the real ones, or have other shapes.", "The remaining notes are on the crystal's structure and ground state.", "Spin–orbit coupling narrows the gap in r²SCAN little, if at all. In our tests on such compounds of Pb, Bi or Po, that gap was typically 20 to 30% narrower than HSE06's, which may itself be too wide."], "on_the_method": {"known_error": "These bands' gap is far from HSE06's, which our tests don't cover, and a light band's mass can then be off by a factor of two or more."}}, "run_times": {"this_property": ["r²SCAN single point with band energies, 4 runs (10 atoms, 4×4×4 k-mesh): from 5 s (bands at 14 k-points) to 24 s (bands at 111 k-points) on 4 vCPUs (Intel Xeon), summing to 58 s.", "r²SCAN single point with band energies, 2 runs (10 atoms, 4×4×4 k-mesh, bands at 320 k-points): 8 to 11 s each on 16 vCPUs (Intel Xeon).", "BoltzTraP2, band interpolation and Boltzmann transport (10 atoms, 7 bands, 270 irreducible k-points): 11 s on 4 vCPUs (Intel Xeon).", "Together these used 9.7 vCPU-minutes."]}}